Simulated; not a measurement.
{"series": "Adsorption of AsH3 on NHx-ended nitrides", "what_changes": "the nitride", "about": "These values are gathered from the members' own records, and the series may have further members that aren't given here. A pair of members is compared in the methods that have both. The methods disagree on it if two put it in opposite orders, each by more than any stated margin, and it's otherwise too close to tell if one is within that margin. Signs are counted likewise. A percentage is null where the mean size is within the margin. Agreement between methods doesn't show that they're right.", "quantities": [{"quantity": "adsorption energy, in eV", "methods_and_checks": ["Plane-wave PAW DFT, with one adsorbate in a periodic slab's cell. A learned potential proposed the poses, r²SCAN+rVV10 relaxed the best, and the other functionals took its lowest structure, which they relaxed again on metals and left as it was elsewhere, so another form may be lower in them. Each value is for the lowest structure found in which the adsorbate stays whole, counted from the clean slab and the free adsorbate, and is negative for binding. A member that reacted in every start, or in effect in its lowest structure, is missing. Reactions weren't searched for and no barrier was calculated, so a member with no remark on a lower product may be only metastable too. Members can also differ in their cell, as each one's coverage shows, and unlike surfaces in their slab's thickness and in how fully they're ended."], "members": [{"member": "AlN(0001), with NH₂ on three in four of the top Al atoms and NH₃ on the rest", "note": "1.0 per nm²; no bond to the surface; its class is unchecked against measurements", "r²SCAN+rVV10": -0.23, "rev-vdW-DF2": -0.2, "RPBE-D3": -0.24, "HSE06-D3": -0.29, "ωB97M-V": -0.25}, {"member": "β-Si₃N₄(0001) with 6.0 NH₂ and 6.0 NH per nm²", "note": "0.7 per nm²; no bond to the surface; its class is unchecked against measurements", "r²SCAN+rVV10": -0.25, "rev-vdW-DF2": -0.21, "RPBE-D3": -0.26, "HSE06-D3": -0.33, "ωB97M-V": -0.27}, {"member": "TiN(111), with a full layer of NH in the places of the next N", "note": "1.1 per nm²; no bond to the surface; its class is unchecked against measurements", "r²SCAN+rVV10": -0.23, "rev-vdW-DF2": -0.2, "vdW-DF2": -0.22}, {"member": "GaN(0001), with NH₂ on three in four of the top Ga atoms and NH₃ on the rest", "note": "1.0 per nm²; no bond to the surface; its class is unchecked against measurements", "r²SCAN+rVV10": -0.22, "rev-vdW-DF2": -0.19, "RPBE-D3": -0.22, "HSE06-D3": -0.28, "ωB97M-V": -0.24}, {"member": "θ-TaN(0001), with a full layer of NH in the places of the next N", "note": "1.1 per nm²; no bond to the surface; its class is unchecked against measurements", "r²SCAN+rVV10": -0.23, "rev-vdW-DF2": -0.21, "vdW-DF2": -0.22}], "agreement": {"margin": 0.05, "all methods": {"on_each_member's_sign": {"agree": 5, "disagree": 0}, "on_each_pair's_order": {"agree": 0, "disagree": 0, "too_close_to_tell": 10}}, "rev-vdW-DF2 against r²SCAN+rVV10": {"on_each_member's_sign": {"agree": 5, "disagree": 0}, "on_each_pair's_order": {"agree": 0, "disagree": 0, "too_close_to_tell": 10}, "mean_difference": 0.03, "mean_absolute_difference_as_percent_of_the_mean_size": 12.9, "mean_absolute_difference_in_changes_between_members_as_percent_of_their_mean_size": null}, "RPBE-D3 against r²SCAN+rVV10": {"on_each_member's_sign": {"agree": 3, "disagree": 0}, "on_each_pair's_order": {"agree": 0, "disagree": 0, "too_close_to_tell": 3}, "mean_difference": -0.00667, "mean_absolute_difference_as_percent_of_the_mean_size": 2.9, "mean_absolute_difference_in_changes_between_members_as_percent_of_their_mean_size": null}, "HSE06-D3 against r²SCAN+rVV10": {"on_each_member's_sign": {"agree": 3, "disagree": 0}, "on_each_pair's_order": {"agree": 0, "disagree": 0, "too_close_to_tell": 3}, "mean_difference": -0.0667, "mean_absolute_difference_as_percent_of_the_mean_size": 28.6, "mean_absolute_difference_in_changes_between_members_as_percent_of_their_mean_size": null}, "ωB97M-V against r²SCAN+rVV10": {"on_each_member's_sign": {"agree": 3, "disagree": 0}, "on_each_pair's_order": {"agree": 0, "disagree": 0, "too_close_to_tell": 3}, "mean_difference": -0.02, "mean_absolute_difference_as_percent_of_the_mean_size": 8.6, "mean_absolute_difference_in_changes_between_members_as_percent_of_their_mean_size": null}, "vdW-DF2 against r²SCAN+rVV10": {"on_each_member's_sign": {"agree": 2, "disagree": 0}, "on_each_pair's_order": {"agree": 0, "disagree": 0, "too_close_to_tell": 1}, "mean_difference": 0.01, "mean_absolute_difference_as_percent_of_the_mean_size": 4.3, "mean_absolute_difference_in_changes_between_members_as_percent_of_their_mean_size": null}}}]}